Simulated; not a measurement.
{"formula": "ZrV4S8", "space_group": "P6_3/mmc", "property": "magnetic ground state among collinear orders", "method": {"name": "r²SCAN", "program": "dft", "known_error": "On insulators without a U in our tests, it told rightly whether a magnet has a net moment or is an antiferromagnet in 124 of 135, missed measured ordered moments by 0.4 μB on average, and gave an order to 9 of 22 that really have none. Its competing phases and elements may have used any of our builds. Put on one zero, their energies agreed within 0.13 meV per atom in nine of ten, but about one magnetic run in fifty ended in another state."}, "notes": ["The moments are spins alone, and a site's is that within a sphere whose radius is about 0.4 of its atom's shortest bond.", "A label such as V1 counts that element's sites, in the structure's order."], "caution": "Some of these results are doubtful; see the notes after them.", "structure": {"cell": {"a": 6.509, "c": 12.609}, "sites": [["Zr", "2a", 0, 0, 0], ["V", "2b", 0, 0, 0.25], ["V", "6h", 0.4919, 0.9838, 0.25], ["S", "4f", "1/3", "2/3", 0.131], ["S", "12k", 0.1686, 0.3372, 0.6345]], "relaxed_in": "r²SCAN", "starting_structure": "a guess, made by putting other elements into a known structure and scaling its cell"}, "values": {"magnetic_order": "antiferromagnetic", "kind_of_order_is_decided_in_this_method": true, "net_moment_μB_per_formula_unit": 0.0, "site_moments_μB": {"V1": [0.69, -0.69], "V2": [0.96, -0.96, 0.78, -0.78], "S1": [0.03, -0.03]}, "list_of_orders": [{"order": "the ground state's order (spins opposed in 2/3 of the V2–V2 pairs at 3.09 Å, 2/3 of the V1–V2 pairs at 3.22 Å and 1/3 at 5.51 Å)", "energy_meV_per_magnetic_atom": -12.4}, {"order": "spins opposed in 2/3 of the V2–V2 pairs at 3.09 Å, 2/3 of the V1–V2 pairs at 3.22 Å, 2/3 at 5.51 Å and none of the V1–V1 pairs at 6.33 Å (0.6 μB on V)", "energy_meV_per_magnetic_atom": -9.5}, {"order": "spins opposed in 2/3 of the V2–V2 pairs at 3.09 Å, 2/3 of the V1–V2 pairs at 3.22 Å, 2/3 at 5.51 Å and all of the V1–V1 pairs at 6.33 Å (0.6 μB on V)", "energy_meV_per_magnetic_atom": -9.4}, {"order": "parallel spins on V1 with V2 opposed (0.3 to 0.7 μB on V)", "energy_meV_per_magnetic_atom": 0}]}, "ground_state": {"method": "r²SCAN", "program": "dft", "energy_above_hull_meV_per_atom": 106}, "notes_on_the_results": {"notes": ["By their coarse meshes of k-points, the list's energies can be several meV off.", "Spins are opposed in 2/3 of the V2–V2 pairs at 3.10 Å and in 2/3 of the V1–V2 pairs at 3.26 Å.", "This is the lowest state found from 34 collinear starts. The list's distances and energies, per V, are from rougher runs with fewer k-points, on the structure relaxed from parallel spins. With the two compared states relaxed and with the full k-points, this state lies 18.4 meV per V below the state whose large V spins are parallel. The list leaves out further states, from −6.9 up.", "By our own fit to the orders' energies, the V2–V2 pairs at 3.09 Å favour opposed spins, yet this order has 1/3 of them parallel. So a non-collinear order, which this search leaves out, may be lower.", "In its magnetic order, a distortion shifts atoms by up to 0.01 Å, which is averaged out in the structure that is given.", "Calculated moments can open a gap as narrow as this crystal's in one that is really a metal, as r²SCAN's do in TaSe₂, though a real gap may also be wider."]}}